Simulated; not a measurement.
{"property": "local vibrational modes of a defect", "host": "monoclinic ZrO₂", "formula": "ZrO2", "defect": "Si on a site of Zr paired with Ti on a site of Zr", "symbol": "Si_Zr–Ti_Zr", "charge": "0", "space_group_of_the_host": "P2_1/c", "series": ["Local modes of Si on a site of Zr paired with another defect, in monoclinic ZrO₂", "Local modes of Si_Zr–Ti_Zr in monoclinic ZrO₂, by charge", "Local modes of Si_Zr–Ti_Zr(0) across hosts"], "method": "Every value is calculated by DFT, and not measured, in the plane-wave PAW program VASP 6.6.1, and is in the meta-GGA r²SCAN unless it's under another method's name. The cell has 72 sites, on the lattice of r²SCAN in our DFT code, with one mean-value k-point, a cutoff of 500 eV and the PAW files O_GW_new, Si, Ti_sv_GW and Zr_sv_GW. Each run began with a rough one in PBEsol. The form and spin that it starts from were the lowest at this charge in HSE06, in a search of many sites, shapes and spins in our DFT code, on an earlier build, in which this charge is stable for some Fermi levels. That leaves out states whose carrier spreads into the host's bands. Such a search misses a lower form in about 4% of cases. r²SCAN relaxed that start, and moved the light atom (Si#1) by ±0.02 Å along three axes. The other force constants began as the perfect supercell's in r²SCAN, with guessed springs for new bonds. Those that a local mode needs were then calculated, by further moves along it, until at least 95% of it lay along calculated moves. That analysis is by our own code. To compare methods, the screened hybrid HSE06 and the GGAs PBEsol and RPBE were each set to relax the defect in that cell, and to move it there along the highest of those modes, up to three (only the highest of a degenerate set), allowing for a small change in their shape. All keep that one lattice. Each method's own would change its values. There is no dispersion term, spin–orbit coupling, temperature or zero-point expansion of the lattice.", "lab_check": "For modes of heavier atoms, r²SCAN passed a check against 45 measured lines in semiconductors, with none in an oxide. It found no mode for one. Its harmonic values of the rest were 2.0% off on average and 9% at worst, and its changes between defects in one host were 8% off, with the right sign in 269 of the 270 that were over 3%. HSE06 was about 2% off, and PBEsol and RPBE 3 to 4% too low. Over both H and heavier atoms, 45 isotope shifts were 4.6% off. Most of the measured lines were read in abstracts, reviews and tables, and no mode in a gap of the host's bands was among them.", "known_error": "In 95 defects in oxides, nitrides and other crystals with wide gaps, a cell of about twice this size changed local modes by 0.5% on average and 2.6% at most, but for one that relaxed otherwise. A 2×2×2 k-mesh changed those of about 120 defects by 0.2% on average and 3% at most. Harder PAW files at 950 eV changed 115 defects' modes by 0.5% on average and 7% at most. Moving every atom changed three defects' by at most 0.2%. A mode near a band's edge can count as local in one cell and not in another, and one can be missed if it's weakly localised, above all in a gap, or if it lies mostly on a displaced neighbour. Under 1,000 cm⁻¹ HSE06's values, which come from its forces, are now and then rough. ", "definitions": "A local mode here lies outside the perfect crystal's phonon bands (over 1% above their top, or in a gap and 2.5% clear of them), and has at least 30% of its kinetic energy on the light atoms and their neighbours. The defect's other atoms may have modes of their own, which are given apart, and only where they were calculated and lie over 2% above the bands. The point group is that of the atoms within about 3 Å of the defect, to 0.05 Å. Modes that it makes degenerate are given as one, at their mean, since the cell's shape and its k-points can split them, and can lower the point group too. Wavenumbers are harmonic unless they're called anharmonic, and are for each element's commonest isotope. Whether a mode shows in infrared absorption or Raman scattering isn't calculated. A light atom's force constants and own wavenumbers are with every other atom held, along its three principal axes, and aren't lines of a spectrum. Its quartiles are those of the wavenumbers among which its kinetic energy along that axis is shared once all atoms move. Inside the host's bands these are rough, since they rest mostly on the perfect crystal's force constants, and are no sharp lines. A small v is a vacancy.", "notes": ["In the search r²SCAN preferred a somewhat different structure, so in r²SCAN this one may be metastable."], "structure_in_r²SCAN": {"shape": "One Si lies 0.82 Å from a 7-fold site of Zr, with 4 O at 1.64 to 1.71 Å and 1 Ti at 2.88 Å. One Ti lies on a 7-fold site of Zr, with 7 O at 1.87 to 2.41 Å and 1 Si at 2.88 Å. Those two atoms are 2.88 Å apart.", "point_group": "C1", "atoms_Å": {"Si#1": "0.000 0.000 0.000", "O#2": "-0.595 -1.042 1.112", "O#3": "-0.522 -0.414 -1.517", "O#4": "-0.955 1.352 0.084", "O#5": "1.589 -0.522 -0.339", "Ti#6": "-1.995 0.903 -1.866"}, "largest_force_left_eV/Å": 0.005}, "electrons_in_r²SCAN": {"net_spin_μB": 0, "least_gap_within_one_spin_at_the_k_point_eV": 3.35, "energies_of_other_net_spins_above_it_unrelaxed_eV": {"2 μB": 3.71}}, "top_of_the_host's_phonon_bands_in_r²SCAN": "806 cm⁻¹, from the force constants of a perfect cell of 144 sites. Those lack the long-range field of the longest longitudinal optical waves, which may lie higher, or in a gap. Without that field a gap among the optical bands can also close, and a mode in it then isn't listed.", "local_modes": [{"r²SCAN_wavenumber_cm⁻¹": 910, "degeneracy": 1, "lies": "13% above the host's phonon bands", "motion": "It mainly stretches O#2–Si#1.", "shares_of_its_kinetic_energy": {"O#2": 0.45, "Si#1": 0.36, "O#3": 0.1, "O#4": 0.02}, "moves_for_a_longest_of_1": {"Si#1": "0.03 0.35 -0.57", "O#2": "-0.34 -0.63 0.70", "O#3": "0.13 0.14 0.44", "O#4": "0.11 -0.19 -0.03"}, "changes_of_bonds_with_those_moves": {"Si#1–O#2": 1.62, "Si#1–O#3": -0.9, "Si#1–O#4": -0.46, "Si#1–Ti#6": -0.49}, "isotopes_in_r²SCAN": [{"change": "³⁰Si in place of ²⁸Si at Si#1", "wavenumber_cm⁻¹": 900, "shift_cm⁻¹": -10.7}, {"change": "¹⁸O in place of ¹⁶O at O#2", "wavenumber_cm⁻¹": 895, "shift_cm⁻¹": -15.2}], "by_method_cm⁻¹": {"r²SCAN": 910, "HSE06": 925, "PBEsol": 881, "RPBE": 876, "r²SCAN on a shifted 2×2×2 k-mesh": 911}, "methods'_range_as_%_of_their_mean": 5.4}, {"r²SCAN_wavenumber_cm⁻¹": 879, "degeneracy": 1, "lies": "9% above the host's phonon bands", "motion": "It mainly stretches O#4–Si#1.", "shares_of_its_kinetic_energy": {"O#4": 0.48, "Si#1": 0.19, "O#2": 0.14, "O#3": 0.14}, "moves_for_a_longest_of_1": {"Si#1": "0.43 -0.21 -0.03", "O#2": "-0.20 -0.35 0.36", "O#3": "-0.13 -0.18 -0.48", "O#4": "-0.53 0.84 0.15", "O#5": "-0.08 0.03 0.00"}, "changes_of_bonds_with_those_moves": {"Si#1–O#2": 0.58, "Si#1–O#3": 0.59, "Si#1–O#4": 1.41, "Si#1–O#5": -0.55, "Si#1–Ti#6": 0.33}, "isotopes_in_r²SCAN": [{"change": "³⁰Si in place of ²⁸Si at Si#1", "wavenumber_cm⁻¹": 874, "shift_cm⁻¹": -5.1}, {"change": "¹⁸O in place of ¹⁶O at O#4", "wavenumber_cm⁻¹": 861, "shift_cm⁻¹": -18.5}], "by_method_cm⁻¹": {"r²SCAN": 879, "HSE06": 888, "PBEsol": 847, "RPBE": 854, "r²SCAN on a shifted 2×2×2 k-mesh": 880}, "methods'_range_as_%_of_their_mean": 4.8}, {"r²SCAN_wavenumber_cm⁻¹": 848, "degeneracy": 1, "lies": "5% above the host's phonon bands, but so near them that the longest longitudinal optical waves, which the cell lacks, may reach it", "shares_of_its_kinetic_energy": {"O#3": 0.43, "Si#1": 0.28, "O#2": 0.08, "O#5": 0.07, "O#4": 0.07}, "moves_for_a_longest_of_1": {"Si#1": "-0.09 0.49 0.35", "O#2": "-0.16 -0.29 0.28", "O#3": "-0.33 -0.28 -0.90", "O#4": "0.20 -0.34 -0.07", "O#5": "0.39 -0.15 -0.03", "Ti#6": "-0.01 0.05 0.05"}, "changes_of_bonds_with_those_moves": {"Si#1–O#2": 0.47, "Si#1–O#3": 1.42, "Si#1–O#4": -0.86, "Si#1–O#5": 0.72}, "isotopes_in_r²SCAN": [{"change": "³⁰Si in place of ²⁸Si at Si#1", "wavenumber_cm⁻¹": 840, "shift_cm⁻¹": -8.1}, {"change": "¹⁸O in place of ¹⁶O at O#3", "wavenumber_cm⁻¹": 823, "shift_cm⁻¹": -24.5}], "by_method_cm⁻¹": {"r²SCAN": 848, "HSE06": 862, "PBEsol": 818, "RPBE": 816, "r²SCAN on a shifted 2×2×2 k-mesh": 848}, "methods'_range_as_%_of_their_mean": 5.5}], "light_atoms_in_r²SCAN": [{"atom": "Si#1", "neighbours_Å": {"O#2": 1.636, "O#3": 1.657, "O#4": 1.657, "O#5": 1.706, "Ti#6": 2.877}, "principal_axes": [{"axis": "0.29 -0.65 0.70", "force_constant_eV/Å²": 42.8, "own_wavenumber_cm⁻¹": 645, "quartiles_cm⁻¹": [370, 540, 910]}, {"axis": "-0.65 0.41 0.64", "force_constant_eV/Å²": 40.4, "own_wavenumber_cm⁻¹": 627, "quartiles_cm⁻¹": [370, 560, 850]}, {"axis": "0.71 0.64 0.30", "force_constant_eV/Å²": 27.0, "own_wavenumber_cm⁻¹": 512, "quartiles_cm⁻¹": [210, 400, 690]}]}], "bonds_by_method_Å": {"mean from Si#1 to O#2, O#3 and O#4": {"r²SCAN": 1.65, "HSE06": 1.646, "PBEsol": 1.663, "RPBE": 1.665, "r²SCAN on a shifted 2×2×2 k-mesh": 1.65}}, "host_crystal": {"primitive_cell_Å": ["5.1534 0.0000 -0.0098", "0.0000 5.2249 0.0000", "-0.8617 0.0000 5.2606"], "supercell_matrices": {"72 sites": [[-1, 1, 1], [-1, -1, 1], [1, 0, 2]]}}, "run_times": ["r²SCAN relaxation, force constants and local modes, in VASP, in the small cell (72 atoms): 1,888 s on 16 vCPUs (Intel Xeon).", "HSE06 relaxation and displacements, in VASP, in the small cell (72 atoms): 3,355 s on 32 vCPUs (Intel Xeon).", "PBEsol relaxation and displacements, in VASP, in the small cell (72 atoms): 418 s on 16 vCPUs (AMD EPYC).", "RPBE relaxation and displacements, in VASP, in the small cell (72 atoms): 898 s on 16 vCPUs (AMD EPYC).", "r²SCAN relaxation and displacements, in VASP, in the small cell, on a 2×2×2 k-mesh (72 atoms): 2,138 s on 16 vCPUs (Intel Xeon).", "r²SCAN single point at another spin, in VASP, in the small cell (72 atoms): 313 s on 16 vCPUs (Intel Xeon)."]}